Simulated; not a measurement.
{"reaction": "WCp2 + PH3 → WH(PH2)Cp2", "what": "Oxidative addition in the gas: the metal inserts into the P–H bond of PH3.", "abbreviations": {"Cp": "cyclopentadienyl, C5H5"}, "about": "One reaction of two uncharged molecules in the gas. The first is a precursor for atomic layer or chemical vapour deposition, a fragment of one or the product of its earlier exchanges, and the other a co-reactant, etchant, by-product or radical that it may meet. Such reactions run where doses overlap, and are only analogues of those on a surface. The reaction was listed by rule, so the same pair may react faster in another way, and its molecules may never have been made. Each is taken as a monomer, though some, such as BH3 and many of Al's, dimerise. Formulas show which atoms are joined, and no multiple bonds.", "method": {"program": "PySCF 2.15.1, in Gaussian basis sets with density fitting. Elements beyond Kr have scalar-relativistic core potentials, and lighter ones no relativity.", "search": "The learned potential OrbMol-v2 searched each molecule's shapes, conformers and spins. It sought the path from random guesses with the bonds half made, and by drawing the free molecules together, and followed each saddle down on both sides. Isomers of one complex are taken to interconvert freely.", "structures": "The lowest few forms of each molecule and the lowest path's saddles were relaxed in ωB97X-D3(BJ), in def2-TZVP with def2-SVP on C and H. So were that path's intermediates, and the reactants' complex and the deepest one where the potential binds them by over 34 kJ/mol, in one whole spin. That functional also gave the harmonic vibrations (by finite differences), the dipoles, the Mayer bond orders and the Hirshfeld charges, whose free atoms are spherical, spin-restricted Hartree–Fock ones.", "energies": "Single points on those structures in def2-TZVPD, with no counterpoise correction. ωB97M-V is the main method, and each molecule has the spin that is lowest in it. Open shells are unrestricted, and so is a singlet saddle, pair's complex or molecule with a partly filled d shell, where ωB97X-D3(BJ) finds that lower. Those states were tested for stability only in that functional, from which the others start. The d⁰ molecules of Cr, Ru and Os were tested too, unless a doubt says otherwise, but are taken as open shells only where all four functionals prefer that by 8 kJ/mol or more, since exact exchange favours it. Other singlet molecules are restricted and untested. r²SCAN has no exact exchange, and usually puts barriers too low. Spin–orbit coupling is left out, but for the levels of free O, OH and halogen atoms, which are from separate first-order PBE0 runs in our DFT code.", "thermal_terms": "Ideal gases at 1 bar, of rigid rotors with unscaled harmonic vibrations, each in one conformer. The entropy of modes under about 100 cm⁻¹ is damped by Grimme's formula. All the methods share these terms.", "rates": "Transition-state theory from the free reactants over each saddle, with Eckart's tunnelling. That is in series with their meeting, as hard spheres 5 Å across, and with the products' parting, by detailed balance with such a meeting (or for a single product, with its falling apart at kT/h). They're forward rates, in the limit of high pressure, with any complex in a steady state. An error of 10 kJ/mol changes one eightfold at 300 °C. The shared entropies' error can be tenfold too, and isn't in the spread."}, "known_errors": ["Against measurements on small molecules, ωB97M-V missed three of our five marks. Its reaction enthalpies are off by 7 kJ/mol on average (8%) in 27 cases with no transition metal, which passed, and by 20 (24%) in 14 with one, which missed. Its 16 rates of abstraction are off threefold on average, which passed. Its 12 other rates are off twentyfold, and their changes between like cases by 106%, which missed. The worst are its only two of transition metals: Ti(NMe2)4 with NH3 is ten million times too slow, for no known reason, and Fe(CO)4 with H2, which changes spin, 20,000 times too fast. Its 20 activation energies are off by 7 kJ/mol (42%), which missed. In that order CCSD(T), which lacks that Ti case, is off by 6%, 16%, elevenfold, eightfold and 21%. Four more cases have no calculated rate. Nearly all the rates are of silanes and germanes, and none is of Mo, W, Ru, Rh or Ir, nor of an exchange between centres, a silylation, an addition to an oxo or a transfer of O.", "DFT refines only the potential's lowest saddle for a stage, unless that fails. "], "molecules": {"WCp2": {"spin": "triplet", "other_spins_over_it_kJ_mol": {"singlet, as one determinant that mixes spins (⟨S²⟩ is 0.99 in ωB97M-V), so the pure spin's gap can be twice this": {"ωB97M-V": 17.7, "PW6B95-D3(BJ)": 16.2, "PBE0-D3(BJ)": 18.0, "r²SCAN-D4": 18.8}}, "charges_e": ["W +0.20"], "dipole_D": 0.37, "symmetry_number": 10}, "PH3": {"spin": "singlet", "reacting_bonds": ["P–H 1.42 Å, order 0.98"], "charges_e": ["P +0.02"], "dipole_D": 0.72, "symmetry_number": 3}, "WH(PH2)Cp2": {"spin": "singlet", "reacting_bonds": ["W–P 2.52 Å, order 0.98", "W–H 1.70 Å, order 0.88"], "charges_e": ["W +0.21"], "dipole_D": 4.06, "symmetry_number": 1}}, "the_parted_bond_in_the_product": "P–H 2.68 Å, order 0.00", "reaction_enthalpy_at_298_K_kJ_mol": {"ωB97M-V": -161.0, "PW6B95-D3(BJ)": -175.3, "PBE0-D3(BJ)": -172.4, "r²SCAN-D4": -165.7, "range": "14.3 kJ/mol, 8% of their mean size", "signs": "agree"}, "of_which_zero_point_kJ_mol": 17.3, "reaction_entropy_at_298_K_J_mol_K": -164.7, "ωB97M-V_reaction_free_energy_at_1_bar_kJ_mol": {"100 °C": -99.7, "200 °C": -83.5, "300 °C": -67.6, "400 °C": -51.9}, "paths": [{"whole_spin": "singlet", "tries": 88, "path": "The lowest found, which DFT didn't confirm whole, so it has no rate. A lower one may exist.", "stages": [{"no_saddle_in_DFT": "On the potential the free reactants can fall together into the product with no barrier. ωB97X-D3(BJ) single points at 24 places on that approach, from +30 to -199 kJ/mol over those molecules in their lowest spins, rise by 17 kJ/mol, so there may be a barrier of up to about that, but a search from their top found no saddle of this reaction."}]}, {"whole_spin": "triplet", "tries": 160, "path": "The lowest found. A lower one may exist.", "stages": [{"saddle_between": "the reactants' complex and the product, by descents on the potential, whose saddle is like this one", "imaginary_mode_cm-1": "787i", "enthalpy_over_the_free_reactants_at_298_K_kJ_mol": {"ωB97M-V": 109.4, "PW6B95-D3(BJ)": 89.1, "PBE0-D3(BJ)": 87.0, "r²SCAN-D4": 80.1, "range": "29.3 kJ/mol, 32% of their mean size", "signs": "agree"}, "of_which_zero_point_kJ_mol": 3.9, "entropy_at_298_K_J_mol_K": -139.6, "parting": ["P–H 1.47 Å, order 0.80"], "forming": ["W–P 2.42 Å, order 0.72", "W–H 2.28 Å, order 0.16"], "charge_on_the_first_reactants_atoms_e": -0.09, "spin_on_them": 1.72, "structure_Å": "W 0.00 0.00 0.00; C -0.03 -2.15 -0.81; H -0.92 -2.78 -0.80; C 0.37 -1.30 -1.88; H -0.17 -1.16 -2.81; C 1.59 -0.65 -1.51; H 2.17 0.02 -2.14; C 1.93 -1.11 -0.20; H 2.84 -0.85 0.35; C 0.94 -2.05 0.25; H 0.95 -2.63 1.16; C -2.66 -0.45 -0.18; H -3.14 -1.43 -0.18; C -2.16 0.21 0.99; H -2.35 -0.07 2.02; C -1.61 1.47 0.55; H -1.35 2.31 1.19; C -1.62 1.48 -0.89; H -1.37 2.33 -1.52; C -2.35 0.31 -1.30; H -2.54 0.02 -2.34; P 1.20 1.31 1.64; H 1.27 1.87 0.28; H 2.58 1.20 1.89; H 0.94 2.55 2.28"}]}], "doubts": ["A single product has to lose its energy in collisions, so at a reactor's low pressure the rate can be far lower, or the product may fall apart in another way.", "The singlet path has no rate, and may lie lower, so the real rate may be far higher than the one given.", "An open 5d shell has strong spin–orbit coupling, which is left out, and can move these energies by tens of kJ/mol.", "Some of these results are doubtful; see the notes after them."], "notes_on_the_results": {"doubts": ["The rate is the triplet path's, which the products in their lowest spins can reach only by a change of spin. That crossing wasn't calculated, and can make it far slower, unless they can first form in that spin at little cost."]}, "run_times": ["search over shapes, conformers and spins, with the learned potential OrbMol-v2, 2 runs (4 to 21 atoms): 14 to 312 s each on 4 vCPUs (AMD EPYC, Intel Xeon).", "ωB97X-D3(BJ) relaxations and vibrations, and single points in four functionals, in PySCF, 2 runs (21 to 25 atoms): 5,001 to 5,054 s each on 8 vCPUs (AMD EPYC).", "ωB97X-D3(BJ) relaxations and vibrations, and single points in four functionals, in PySCF (4 atoms): 21 s on 4 vCPUs (AMD EPYC).", "search over shapes, conformers and spins, with the learned potential OrbMol-v2 (25 atoms): 153 s on 16 vCPUs (Intel Xeon).", "search for a reaction's path, with the learned potential OrbMol-v2, 3 runs (25 atoms): 765 to 1,663 s each on 16 vCPUs (AMD EPYC).", "ωB97X-D3(BJ) single points along a path, and a saddle search from its top, in PySCF (25 atoms): 19,563 s on 8 vCPUs (AMD EPYC).", "ωB97X-D3(BJ) saddle search and vibrations, and single points in four functionals, in PySCF (25 atoms): 4,969 s on 8 vCPUs (AMD EPYC)."]}